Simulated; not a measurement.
{"property": "how strain changes a point defect's energies", "host": "bixbyite In2O3", "formula": "In2O3", "defect": "Nb on a site of In", "symbol": "Nb_In", "method": "Plane-wave PAW DFT, in a supercell of 160 sites with one k-point away from Γ, Gaussian smearing of 0.01 eV and no symmetry, at 0 K and without vibrations, dispersion or spin–orbit coupling. Each charge starts from its own lowest site, structure and spin, which a search of many sites, rebonded shapes and random moves had found in r²SCAN and HSE06, without strain. HSE06 relaxed the atoms to 0.005 eV/Å without strain, and to 0.01 at each strain of the series. DD-r²SCAN and r²SCAN each moved the atoms again, without strain. Each method has its own lattice and elastic constants, and its cutoff's middle is 510 eV in HSE06, 570 eV in DD-r²SCAN and 570 eV in r²SCAN. DD-r²SCAN is a dielectric-dependent global hybrid on r²SCAN, whose 23.2% of exact exchange is the inverse of r²SCAN's optical permittivity. Each relaxed cell was searched for lower electronic states. A strained one starts from the unstrained structure and magnetic order, so another form may come lower under strain. Dipoles come from the stress less the perfect supercell's, averaged over the defect's own symmetry. Charged formation energies have Kumagai and Oba's correction, with r²SCAN's static permittivity and its slope in the strain. Their dipoles take the band edge's own slope, in place of the program's estimated offset.", "known_error": "Against measurements, and as a share of their mean size, HSE06 missed the volumes of 12 dopants in Si, Ge, GaAs and diamond by 20% on average, the pressure shifts of 16 levels in Si, Ge, GaAs and InP by 19%, and the traceless dipoles of 6 defects in Si and diamond by 26%, with every clear sign right. Most of those levels' shifts are largely the band's own. No other host was checked, and so no oxide or nitride.", "definitions": "Strain and stress are positive in tension. The conventional cell's a lies along x and its b in the plane of x and y, and tensors are listed as xx, yy, zz, yz, xz and xy. The elastic dipole is minus the formation energy's slope in the strain, with the atoms' chemical potentials fixed. The relaxation volume is that energy's slope in the pressure, where 1 Å³ is 6.24 meV/GPa. It's the crystal's change of volume at a fixed number of sites. An atom's listed neighbours are only its nearest, and may leave out bonds that are over about a tenth longer. A charged defect's values depend on where its electrons go, and have the Fermi level tied to the valence band's top unless they name the conduction band. Where a strain splits either edge, dipoles and slopes take its mean, while the series takes the highest valence state and the lowest conduction one. Under biaxial strain the crystal is a film on the named plane with a free face, and under uniaxial stress a bar along the named direction with free sides, both by linear elasticity. Slopes are for the printed orientation under each equivalent plane or direction. The series takes at each sign the one that lowers the energy most, as if the defect could turn. The values hold only for the printed form and its copies under the host's symmetry. Any form on an unlike site or along an unlike bond wasn't strained, though it can lie close in energy and have slopes of the other sign.", "notes": [], "host_crystal": {"space_group": "Ia-3", "a_b_c_Å": {"HSE06": [10.139, 10.139, 10.139], "DD-r²SCAN": [10.079, 10.079, 10.079], "r²SCAN": [10.157, 10.157, 10.157]}, "volume_per_atom_Å3": {"HSE06": 13.03, "DD-r²SCAN": 12.8, "r²SCAN": 13.1}, "bulk_modulus_GPa": {"HSE06": 171, "DD-r²SCAN": 186, "r²SCAN": 169}, "elastic_constants_in_HSE06_GPa": {"C11": 260, "C12": 127, "C44": 67}, "band_gap_eV": {"HSE06": 2.64, "DD-r²SCAN": 3.67, "r²SCAN": 1.67}, "gap_under_pressure_meV_per_GPa": {"HSE06": 37.1, "DD-r²SCAN": 35.6, "r²SCAN": 33.7}, "dipole_to_add_per_unit_charge_for_the_conduction_band_in_HSE06_eV": [6.3, 6.3, 6.3, 0.0, 0.0, 0.0]}, "states": [{"charge": 2, "net_spin_μB": 0, "structure_in_HSE06": {"point_group_within_0.1_Å": "2", "in_words": "One Nb has 4 O at 1.93 to 1.95 Å and 2 O at 2.15 Å, and lies on a site of In, which in the perfect crystal has 6 neighbours at a mean 2.19 Å.", "nearest_atoms_Å": ["Nb 0.00 0.00 0.00", "O -0.85 -1.41 -1.01", "O 0.85 -1.41 1.01", "O -1.19 0.65 1.40", "O 1.19 0.65 -1.40", "O -1.38 1.20 -1.14", "O 1.38 1.20 1.14"]}, "Bader_charges_and_volumes_in_HSE06": "Nb +2.92 e and 9.3 Å³; the perfect host's In +1.97 e and 12.1 Å³; the perfect host's O -1.32 e and 13.6 Å³", "elastic_dipole_eV": {"HSE06": [-2.2, -2.4, -1.9, 0.0, 0.5, 0.0], "DD-r²SCAN": [-2.2, -2.4, -1.7, 0.0, 0.4, 0.0], "r²SCAN": [-1.8, -1.8, -1.2, 0.0, 0.5, 0.0]}, "relaxation_volume_Å3": {"HSE06": -2.0, "DD-r²SCAN": -1.8, "r²SCAN": -1.6}, "relaxation_volume_with_the_Fermi_level_at_the_conduction_band_Å3": {"HSE06": 9.9, "DD-r²SCAN": 9.6, "r²SCAN": 9.3}, "slopes_of_the_formation_energy": {"meV_per_%_of_biaxial_strain": {"(0 0 1)": {"HSE06": 28, "DD-r²SCAN": 29, "r²SCAN": 24}, "(0 1 0)": {"HSE06": 18, "DD-r²SCAN": 15, "r²SCAN": 12}, "(1 0 0)": {"HSE06": 21, "DD-r²SCAN": 18, "r²SCAN": 13}}, "meV_per_%_of_strain_under_uniaxial_stress": {"[1 1 0], [1 -1 0]": {"HSE06": 9, "DD-r²SCAN": 10, "r²SCAN": 8}, "[1 0 -1]": {"HSE06": 12, "DD-r²SCAN": 11, "r²SCAN": 11}, "[1 0 1]": {"HSE06": 0, "DD-r²SCAN": 0, "r²SCAN": -3}, "[0 1 -1], [0 1 1]": {"HSE06": 7, "DD-r²SCAN": 6, "r²SCAN": 4}}}}], "agreement_of_the_methods": "Each of the defect's volumes and slopes has 3 methods. Of the 7 that aren't close to zero, they agree on every sign, and their range is a median 17% of the largest size.", "series_in_HSE06": {"hydrostatic_pressure": {"volume_change_%": [-1.5, 0.0, 1.5], "pressure_GPa": [2.66, 0.0, -2.47], "band_gap_eV": [2.734, 2.637, 2.543], "charge_+2": {"change_in_formation_energy_meV": [-31, 0, 30], "the_same_at_the_conduction_band_meV": [162, 0, -159], "mean_distance_from_Nb_to_its_6_nearest_O_Å": [2.006, 2.012, 2.018]}}, "biaxial_strain_on_(0 0 1)_unless_another_is_named": {"strain_%": [-2.0, -1.0, 0.0, 1.0, 2.0], "stress_GPa": [-5.54, -2.7, 0.0, 2.56, 4.99], "volume_change_per_unit_strain": 1.02, "band_gap_eV": [2.72, 2.685, 2.637, 2.558, 2.467], "rise_of_the_valence_top_beyond_its_mean_slope_meV": [38, 15, 0, 13, 33], "charge_+2": {"plane": ["(0 0 1)", "(0 0 1)", null, "(0 1 0)", "(0 1 0)"], "change_in_formation_energy_meV": [9, 0, 0, 38, 84], "the_same_at_the_conduction_band_meV": [174, 95, 0, -121, -257], "mean_distance_from_Nb_to_its_6_nearest_O_Å": [2.004, 2.008, 2.012, 2.017, 2.023]}}, "uniaxial_stress_along_[1 1 0]_unless_another_is_named": {"strain_%": [-1.0, 0.0, 1.0], "stress_GPa": [-1.81, 0.0, 1.74], "volume_change_per_unit_strain": 0.35, "band_gap_eV": [2.654, 2.637, 2.612], "rise_of_the_valence_top_beyond_its_mean_slope_meV": [5, 0, 3], "charge_+2": {"direction": ["[1 0 -1]", null, "[1 0 1]"], "change_in_formation_energy_meV": [-3, 0, 4], "the_same_at_the_conduction_band_meV": [30, 0, -47], "mean_distance_from_Nb_to_its_6_nearest_O_Å": [2.013, 2.012, 2.016]}}}, "run_times": ["HSE06 relaxation and search for lower states of the perfect supercell, in the DFT code (160 atoms): 33 s on one H200.", "HSE06 relaxation and search for lower states, in the DFT code (160 atoms): 33 s on one H100.", "HSE06 relaxations and searches for lower states under strain of the perfect supercell, in the DFT code (160 atoms): 53 s on one H100.", "HSE06 relaxations and searches for lower states under strain of the perfect supercell, in the DFT code, 4 runs (160 atoms): 63 to 116 s each on one H200.", "HSE06 relaxations and searches for lower states under strain, in the DFT code (160 atoms): 217 s on one H100.", "DD-r²SCAN relaxation and search for lower states of the perfect supercell, in the DFT code (160 atoms): 50 s on one H100.", "DD-r²SCAN relaxation and search for lower states, in the DFT code (160 atoms): 46 s on one H100.", "r²SCAN relaxation and search for lower states of the perfect supercell, in the DFT code (160 atoms): 91 s on 16 vCPUs (AMD EPYC).", "r²SCAN relaxation and search for lower states, in the DFT code (160 atoms): 236 s on 16 vCPUs (Intel Xeon)."]}